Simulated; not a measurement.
{"reaction": "SnCl2 + N2H4 → Sn(NH2NH)Cl + HCl", "what": "Protolysis in the gas: the NH2NH of N2H4 takes the place of Cl on Sn, and that leaves with its H.", "about": "One reaction of two uncharged molecules in the gas. The first is a precursor for atomic layer or chemical vapour deposition, a fragment of one or the product of its earlier exchanges, and the other a co-reactant, etchant, by-product or radical that it may meet. Such reactions run where doses overlap, and are only analogues of those on a surface. The reaction was listed by rule, so the same pair may react faster in another way, and its molecules may never have been made. Each is taken as a monomer, though some, such as BH3 and many of Al's, dimerise. Formulas show which atoms are joined, and no multiple bonds.", "method": {"program": "PySCF 2.15.1, in Gaussian basis sets with density fitting. Elements beyond Kr have scalar-relativistic core potentials, and lighter ones no relativity.", "search": "The learned potential OrbMol-v2 searched each molecule's shapes, conformers and spins. It sought the path from random guesses with the bonds half made, and by drawing the free molecules together, and followed each saddle down on both sides. Isomers of one complex are taken to interconvert freely.", "structures": "The lowest few forms of each molecule and the lowest path's saddles were relaxed in ωB97X-D3(BJ), in def2-TZVP with def2-SVP on C and H. So were that path's intermediates, and the reactants' complex and the deepest one where the potential binds them by over 34 kJ/mol, in one whole spin. That functional also gave the harmonic vibrations (by finite differences), the dipoles, the Mayer bond orders and the Hirshfeld charges, whose free atoms are spherical, spin-restricted Hartree–Fock ones.", "energies": "Single points on those structures in def2-TZVPD, with no counterpoise correction. ωB97M-V is the main method, and each molecule has the spin that is lowest in it. Open shells are unrestricted, and so is a singlet saddle, pair's complex or molecule with a partly filled d shell, where ωB97X-D3(BJ) finds that lower. Those states were tested for stability only in that functional, from which the others start. The d⁰ molecules of Cr, Ru and Os were tested too, unless a doubt says otherwise, but are taken as open shells only where all four functionals prefer that by 8 kJ/mol or more, since exact exchange favours it. Other singlet molecules are restricted and untested. r²SCAN has no exact exchange, and usually puts barriers too low. Spin–orbit coupling is left out, but for the levels of free O, OH and halogen atoms, which are from separate first-order PBE0 runs in our DFT code.", "CCSD(T)": "On restricted Hartree–Fock orbitals with a frozen core, in def2-TZVPP, plus MP2's change on going to def2-QZVPP. It isn't extrapolated to a complete basis. Transition metals' outer s and p shells, and the d shells of Ga to Br and In to I, are correlated in these valence bases with no counterpoise correction, which overbinds their saddles and complexes (by up to 26 kJ/mol, or 39%, in a few tests in MP2).", "thermal_terms": "Ideal gases at 1 bar, of rigid rotors with unscaled harmonic vibrations, each in one conformer. The entropy of modes under about 100 cm⁻¹ is damped by Grimme's formula. All the methods share these terms.", "rates": "Transition-state theory from the free reactants over each saddle, with Eckart's tunnelling. That is in series with their meeting, as hard spheres 5 Å across, and with the products' parting, by detailed balance with such a meeting (or for a single product, with its falling apart at kT/h). They're forward rates, in the limit of high pressure, with any complex in a steady state. An error of 10 kJ/mol changes one eightfold at 300 °C. The shared entropies' error can be tenfold too, and isn't in the spread."}, "known_errors": ["Against measurements on small molecules, ωB97M-V missed three of our five marks. Its reaction enthalpies are off by 7 kJ/mol on average (8%) in 27 cases with no transition metal, which passed, and by 20 (24%) in 14 with one, which missed. Its 16 rates of abstraction are off threefold on average, which passed. Its 12 other rates are off twentyfold, and their changes between like cases by 106%, which missed. The worst are its only two of transition metals: Ti(NMe2)4 with NH3 is ten million times too slow, for no known reason, and Fe(CO)4 with H2, which changes spin, 20,000 times too fast. Its 20 activation energies are off by 7 kJ/mol (42%), which missed. In that order CCSD(T), which lacks that Ti case, is off by 6%, 16%, elevenfold, eightfold and 21%. Four more cases have no calculated rate. Nearly all the rates are of silanes and germanes, and none is of Mo, W, Ru, Rh or Ir, nor of an exchange between centres, a silylation, an addition to an oxo or a transfer of O.", "In 47 random cases with a rate, most of them small, a separate search from other random starts gave one over ten times higher in 1 (2%), by 300,000 times, and over ten times lower in 2.", "DFT refines only the potential's lowest saddle for a stage, unless that fails. "], "molecules": {"SnCl2": {"spin": "singlet", "reacting_bonds": ["Sn–Cl 2.35 Å, order 1.01"], "charges_e": ["Sn +0.49"], "dipole_D": 3.31, "symmetry_number": 2}, "N2H4": {"spin": "singlet", "reacting_bonds": ["H–N 1.02 Å, order 0.99"], "dipole_D": 2.04, "symmetry_number": 2}, "Sn(NH2NH)Cl": {"spin": "singlet", "reacting_bonds": ["Sn–N 2.00 Å, order 1.02; summed over that group's 2 donor atoms, 1.06"], "charges_e": ["Sn +0.43"], "dipole_D": 3.2, "symmetry_number": 1}, "HCl": {"spin": "singlet", "reacting_bonds": ["H–Cl 1.28 Å, order 0.99"], "dipole_D": 1.26, "symmetry_number": 1}}, "reaction_enthalpy_at_298_K_kJ_mol": {"ωB97M-V": 72.1, "PW6B95-D3(BJ)": 77.7, "PBE0-D3(BJ)": 75.5, "r²SCAN-D4": 71.7, "CCSD(T)": 66.5, "range": "11.2 kJ/mol, 15% of their mean size", "signs": "agree"}, "of_which_zero_point_kJ_mol": -12.5, "reaction_entropy_at_298_K_J_mol_K": -16.2, "ωB97M-V_reaction_free_energy_at_1_bar_kJ_mol": {"100 °C": 78.2, "200 °C": 79.7, "300 °C": 80.9, "400 °C": 82.0}, "paths": [{"whole_spin": "singlet", "tries": 72, "path": "The lowest found. A lower one may exist.", "stages": [{"no_barrier": "On the potential the free products can fall together into the reactants' complex with no barrier. ωB97X-D3(BJ) single points at 19 places on that approach, from +8 to -112 kJ/mol over those molecules in their lowest spins, show none over 4 kJ/mol, though one between two of them wouldn't show, and that functional and basis tend to bind more than ωB97M-V does."}], "lowest_complexes_found": [{"what": "the reactants' complex", "enthalpy_over_the_free_reactants_at_298_K_kJ_mol": {"ωB97M-V": -102.0, "PW6B95-D3(BJ)": -96.1, "PBE0-D3(BJ)": -102.8, "r²SCAN-D4": -105.7, "range": "9.6 kJ/mol, 9% of their mean size", "signs": "agree"}, "entropy_at_298_K_J_mol_K": -152.7, "parting": ["Sn–Cl 2.41 Å, order 0.83", "H–N 1.02 Å, order 0.98"], "forming": ["Sn–N 2.35 Å, order 0.40", "H–Cl 2.55 Å, order 0.06"], "charge_on_the_first_reactants_atoms_e": -0.24}]}], "rates": {"no_saddle": "The methods enter only by the reaction's free energy, so their agreement says nothing of the rate's error.", "°C": [100, 200, 300, 400], "log10_rate_constant_cm3_per_molecule_and_s": {"ωB97M-V": [-20.3, -18.1, -16.7, -15.6], "PW6B95-D3(BJ)": [-21.1, -18.8, -17.2, -16.1], "PBE0-D3(BJ)": [-20.8, -18.5, -17.0, -15.9], "r²SCAN-D4": [-20.3, -18.1, -16.6, -15.6], "CCSD(T)": [-19.6, -17.5, -16.2, -15.2], "range": [1.5, 1.3, 1.0, 0.9]}, "ωB97M-V_log10_chance_per_collision": [-11.0, -8.8, -7.4, -6.4], "ωB97M-V_limited_at_300_°C_by": "the products' parting, so this is only a ceiling, and the need to line up can make the real rate far lower"}, "run_times": ["search over shapes, conformers and spins, with the learned potential OrbMol-v2, 4 runs (2 to 7 atoms): 10 to 25 s each on 4 vCPUs (AMD EPYC, Intel Xeon).", "ωB97X-D3(BJ) relaxations and vibrations, and single points in four functionals, in PySCF, 3 runs (2 to 6 atoms): 8 to 57 s each on 4 vCPUs (AMD EPYC).", "ωB97X-D3(BJ) relaxations and vibrations, and single points in four functionals, in PySCF (7 atoms): 135 s on 8 vCPUs (AMD EPYC).", "search for a reaction's path, with the learned potential OrbMol-v2 (9 atoms): 204 s on 16 vCPUs (AMD EPYC).", "ωB97X-D3(BJ) single points along a path, in PySCF (9 atoms): 136 s on 8 vCPUs (AMD EPYC).", "ωB97X-D3(BJ) relaxation of a complex, its vibrations, and single points in four functionals, in PySCF (9 atoms): 275 s on 8 vCPUs (AMD EPYC).", "CCSD(T) in a triple-zeta basis, and MP2 in that and a quadruple-zeta one, in PySCF, 3 runs (2 to 6 atoms): 4 to 56 s each on 4 vCPUs (AMD EPYC).", "CCSD(T) in a triple-zeta basis, and MP2 in that and a quadruple-zeta one, in PySCF (7 atoms): 135 s on 8 vCPUs (AMD EPYC)."]}